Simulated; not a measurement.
{"material": "P6₃/mmc Li₃P(0001) on R-3c TeO₃(01-12)", "family": "junctions of semiconductors and insulators", "design": {"substrate": "TeO3", "film": "Li3P", "fit": 1}, "method": "One abrupt interface between two stoichiometric slabs in vacuum, at 0 K, with the film strained to the substrate. Indices are on the axes of each space group's standard setting. Each crystal was relaxed beforehand in r²SCAN+rVV10 in VASP. The learned potential PET-MAD ranked its faces and endings, and with D3 chose the arrangement, and but for magnetic metals and some other magnets set the film's thinning and inner displacements and each slab's far face, which DFT holds as they are. r²SCAN+rVV10 in our DFT code (PAW, 480 eV, dipole correction) relaxed up to 6 Å on each side of the interface, and the same atoms of each slab alone, for up to three pairs of endings. The values are those of the pair with the highest work of separation less the cost of its two cuts, which is the potential's less what the bare slabs gain in DFT. Band edges are those of the unstrained bulk crystals in HSE06, plus any spin–orbit shift from r²SCAN in VASP, lined up by the atoms' potentials in each slab's middle, and followed to the interface along any field there.", "check_against_measurements": {"summary": "The valence offsets were compared with published measurements on 103 pairs, whatever face was measured, and the conduction offsets on 40, many of them derived from measured gaps. They were 0.91 and 0.93 eV off (root mean square). Half of the valence offsets were within 0.38 eV, but 19 missed by over 1 eV, and the worst by 3.9 eV. Sorted afterwards, those with a face that is said to be made neutral by a partly filled plane, or with a warning of a field, did no better than predicting no change, and those with a gap of over 6 eV were about 1.2 eV off. The work and the dipole are unchecked. About a fifth of the library was added after this comparison: most of its magnets, ordered alloys and semimetals, every crystal of over 24 atoms, and those with Pr, Nd or a noble gas.", "properties": {"valence offset": {"bar": "missed, with a mean error in a change of 0.92 eV, against a bar of 0.35 and 1.76 for predicting no change", "least_change_taken_as_resolved": "0.95 eV"}, "conduction offset": {"bar": "missed, with a mean error in a change of 0.70 eV, against a bar of 0.35 and 1.42 for predicting no change", "least_change_taken_as_resolved": "0.95 eV"}}}, "known_limit": "Our DFT code often warns that a k-mesh, which is shifted off Γ, lacks the crystal's symmetry. For 107 bulk crystals with that warning, the HSE06 gaps were within 0.1 eV of VASP's. Its effect on the slabs is untested.", "warnings": ["Nothing tests how far the two crystals would react in time, or whether this interface could be grown. Other faces, endings or oxygen contents can give very different values."], "caution": "Some of these results are doubtful; see the notes after them.", "substrate": {"formula": "TeO3", "space_group": "R-3c", "lattice_lengths_A": [4.883, 4.883, 13.041], "face": "(01-12)", "cells_in_the_ending": 1, "outer_planes_before_relaxing": "O, O₂ at 1.3 Å, Te₂ at 1.8 Å, O₂ at 2.3 Å (the cut goes through a plane of O₂, and leaves it partly filled, with O)", "on_the_relaxed_bare_face": "each element's outermost atom lies at a depth of 0.0 Å for O and 1.7 Å for Te", "hse06_gap_eV": 3.15, "r2scan_rvv10_gap_without_spin_orbit_coupling_eV": 2.13, "spin_orbit_coupling_included": true, "bare_ionisation_energy_eV": 11.16, "bare_electron_affinity_eV": 8.01}, "film": {"formula": "Li3P", "space_group": "P6_3/mmc", "lattice_lengths_A": [4.221, 4.221, 7.534], "face": "(0001)", "cells_in_the_ending": 1, "outer_planes_before_relaxing": "Li, LiP at 1.3 Å, Li at 2.5 Å", "on_the_relaxed_bare_face": "each element's outermost atom lies at a depth of 0.0 Å for Li and 1.1 Å for P", "note": "The lattice lengths are the unstrained crystal's, and the bare levels the strained film's.", "hse06_gap_eV": 1.28, "r2scan_rvv10_gap_without_spin_orbit_coupling_eV": 1.05, "spin_orbit_coupling_included": false, "bare_ionisation_energy_eV": 3.31, "bare_electron_affinity_eV": 2.02}, "fit": "5 cells of Li₃P(0001) on 3 of TeO₃(01-12), with [1-100] along [20-2-1], in 75.9 Å² and 264 atoms; the film is strained by +2.8% and −4.3% in the plane and +0.3% along its normal", "values": {"valence_offset_eV": 3.04, "conduction_offset_eV": 1.18, "work_of_separation_J_per_m2": 3.63, "shortest_distance_across_A": 1.66, "interface_dipole_eV": -4.8, "alignment": "staggered (type II), with the lower conduction edge in TeO₃ and the higher valence edge in Li₃P"}, "standard_errors": {"valence_offset_eV": 0.2, "conduction_offset_eV": 0.2, "interface_dipole_eV": 0.2}, "definitions": {"valence_offset_eV": "The film's valence edge less the substrate's.", "conduction_offset_eV": "The film's conduction edge less the substrate's.", "work_of_separation_J_per_m2": "The energy to part the interface into two relaxed slabs, with the film still strained.", "shortest_distance_across_A": "The shortest distance between an atom of the substrate and one of the film.", "interface_dipole_eV": "How far joining raises the film's levels against the substrate's, from where a common vacuum level puts them.", "standard_errors": "Rough allowances for tied endings, a field in a slab, charge in r²SCAN's bands or a semimetal's gap on the k-mesh. They aren't statistical, and leave out the method's own error."}, "search": ["the learned potential PET-MAD, with D3's dispersion, relaxed 32 placings, and has a work of separation of 4.08 J/m² for this one", "TeO₃ ends, before relaxing and in one cell of its face, in O, O₂ at 1.3 Å, Te₂ at 1.8 Å, O₂ at 2.3 Å (the cut goes through a plane of O₂, and leaves it partly filled, with O)", "Li₃P ends, before relaxing and in one cell of its face, in Li, LiP at 1.3 Å, Li at 2.5 Å"], "other_endings": [], "bonding": "shortest distance across 1.66 Å (P–O, the film's atom first); contacts within 1.17 times their covalent radii and 0.7 Å of both atoms' shortest: P–O 1.3 per nm² at 1.66 Å, Li–O 26.4 per nm² at 1.80–2.16 Å", "structure": {"cell_A": [[4.883, 5.181, 0.0], [-9.766, 5.181, 0.0], [0.0, 0.0, 57.6]], "symbols": "O O O Te Te O O O O O O Te Te O O O O O O Te Te O O O O O O Te Te O O O O O O Te Te O O O O O O Te Te O O O O O O Te Te O O O O O O Te Te O O O O O O Te Te O O O O O O Te Te O O O O O O Te Te O O O O O O Te Te O O O O O O Te Te O O O O O O Te Te O O O O O O Te Te O O O O O O Te Te O O O O O O Te Te O O O O O O Te Te O O O Li Li P Li Li Li P Li Li Li P Li Li Li P Li Li Li P Li Li Li P Li Li Li P Li Li Li P Li Li Li P Li Li Li P Li Li Li P Li Li Li P Li Li Li P Li Li Li P Li Li Li P Li Li Li P Li Li Li P Li Li Li P Li Li Li P Li Li Li P Li Li Li P Li Li Li P Li Li Li P Li Li Li P Li Li Li P Li Li Li P Li Li Li P Li Li Li P Li Li Li P Li Li Li P Li", "substrate_atoms": 144, "positions_from_the_learned_potential_A": [[-3.07, 9.31, 7.04], [-5.63, 5.04, 8.31], [-1.41, 7.6, 8.21], [-7.31, 4.05, 8.71], [-4.9, 6.63, 9.06], [-3.97, 8.24, 9.44], [-3.23, 5.75, 9.35], [-0.8, 6.47, 10.75], [-6.63, 3.9, 10.58], [-3.31, 7.28, 11.92], [-4.03, 9.89, 11.91], [-4.88, 6.33, 12.49], [-2.44, 8.93, 12.42], [-1.56, 5.37, 12.97], [-0.88, 7.96, 12.97], [-3.13, 8.79, 14.25], [-4.2, 6.19, 14.25], [-5.76, 4.43, 15.52], [-1.56, 7.02, 15.52], [-2.44, 8.64, 16.02], [-4.88, 6.05, 16.02], [-4.01, 7.67, 16.52], [-8.2, 5.08, 16.52], [-0.69, 5.9, 17.79], [-1.76, 8.5, 17.79], [-3.32, 6.73, 19.07], [-4.01, 9.32, 19.07], [-4.88, 5.76, 19.57], [-2.44, 8.35, 19.57], [-6.45, 4.79, 20.07], [-0.88, 7.38, 20.07], [-3.13, 8.21, 21.34], [-4.2, 5.62, 21.34], [-5.76, 3.85, 22.62], [-1.56, 6.44, 22.62], [-2.45, 8.07, 23.09], [-4.88, 5.48, 23.13], [-4.0, 7.1, 23.68], [-8.18, 4.52, 23.65], [-0.76, 5.43, 24.92], [-1.71, 7.95, 24.93], [-3.12, 5.84, 26.11], [-4.2, 8.54, 25.94], [-4.75, 5.02, 26.69], [-2.62, 7.71, 26.56], [-6.33, 4.18, 27.41], [-0.16, 6.33, 27.95], [-8.96, 4.78, 28.34], [1.81, 4.13, 7.04], [4.14, 5.04, 8.31], [-6.3, 7.6, 8.21], [2.45, 4.05, 8.71], [-0.01, 1.45, 9.06], [0.91, 3.06, 9.44], [-8.12, 5.75, 9.35], [-5.68, 6.47, 10.75], [3.14, 3.9, 10.58], [1.57, 2.1, 11.92], [0.86, 4.71, 11.91], [0.0, 1.15, 12.49], [2.44, 3.75, 12.42], [-6.45, 5.37, 12.97], [-5.76, 7.96, 12.97], [1.76, 3.6, 14.25], [0.69, 1.01, 14.25], [4.01, 4.43, 15.52], [-6.45, 7.02, 15.52], [2.44, 3.46, 16.02], [-0.0, 0.87, 16.02], [0.88, 2.49, 16.52], [1.56, 5.08, 16.52], [-5.57, 5.9, 17.79], [-6.64, 8.5, 17.79], [-8.2, 6.73, 19.07], [0.88, 4.14, 19.07], [0.0, 0.58, 19.57], [2.44, 3.17, 19.57], [3.32, 4.79, 20.07], [-5.76, 7.38, 20.07], [1.76, 3.02, 21.34], [-9.08, 5.62, 21.34], [-5.76, 9.03, 22.62], [-6.45, 6.44, 22.62], [2.43, 2.88, 23.12], [0.01, 0.3, 23.11], [0.85, 1.94, 23.67], [1.54, 4.5, 23.71], [-5.57, 5.4, 24.99], [-6.6, 7.94, 24.98], [-8.1, 5.89, 25.93], [0.82, 3.4, 26.23], [-4.8, 10.27, 26.59], [-7.32, 7.56, 26.68], [3.44, 4.11, 27.41], [-5.24, 6.64, 27.58], [0.34, 3.71, 29.7], [-3.07, 4.13, 7.04], [-0.75, 5.04, 8.31], [-1.41, 2.42, 8.21], [-2.43, 4.05, 8.71], [-0.01, 6.63, 9.06], [-3.97, 3.06, 9.44], [1.65, 5.75, 9.35], [-0.8, 1.29, 10.75], [-1.75, 3.9, 10.58], [-3.31, 2.1, 11.92], [-4.03, 4.71, 11.91], [0.0, 6.33, 12.49], [-2.44, 3.75, 12.42], [3.32, 5.37, 12.97], [-0.88, 2.78, 12.97], [-3.13, 3.6, 14.25], [0.69, 6.19, 14.25], [-0.88, 4.43, 15.52], [-1.56, 1.84, 15.52], [-2.44, 3.46, 16.02], [0.0, 6.05, 16.02], [-4.01, 2.49, 16.52], [-3.32, 5.08, 16.52], [-0.69, 0.72, 17.79], [-1.76, 3.31, 17.79], [1.56, 6.73, 19.07], [-4.01, 4.14, 19.07], [0.0, 5.76, 19.57], [-2.44, 3.17, 19.57], [-1.56, 4.79, 20.07], [-0.88, 2.2, 20.07], [-3.13, 3.02, 21.34], [0.69, 5.62, 21.34], [-0.88, 3.85, 22.62], [-1.56, 1.26, 22.62], [-2.45, 2.88, 23.12], [0.01, 5.48, 23.08], [0.88, 7.08, 23.69], [-3.3, 4.51, 23.67], [4.11, 5.33, 24.91], [-1.7, 2.77, 24.97], [1.79, 5.87, 26.17], [-4.19, 3.32, 26.01], [0.12, 5.1, 26.52], [-2.47, 2.58, 26.69], [-1.36, 4.23, 27.32], [-0.68, 1.48, 27.36], [-3.95, 4.49, 28.46], [3.86, 5.46, 50.56], [-1.67, 2.64, 49.31], [1.6, 6.07, 49.42], [3.86, 5.45, 48.13], [1.58, 6.14, 46.89], [-1.68, 2.72, 45.65], [3.84, 5.52, 45.65], [1.58, 6.15, 44.39], [3.86, 5.46, 43.12], [-1.67, 2.67, 41.87], [1.59, 6.1, 41.87], [3.86, 5.46, 40.61], [1.58, 6.15, 39.35], [-1.68, 2.72, 38.09], [3.84, 5.52, 38.09], [1.58, 6.15, 36.83], [3.86, 5.46, 35.57], [-1.74, 2.63, 34.23], [1.6, 5.98, 34.42], [3.77, 5.44, 33.09], [1.42, 6.43, 32.09], [-3.24, 3.29, 29.76], [-1.5, 1.31, 30.68], [2.96, 5.65, 28.36], [-2.98, 7.53, 50.56], [-8.5, 4.72, 49.31], [-5.24, 8.14, 49.42], [-2.98, 7.52, 48.13], [-5.25, 8.21, 46.89], [-8.52, 4.79, 45.65], [-2.99, 7.59, 45.65], [-5.26, 8.22, 44.39], [-2.98, 7.54, 43.12], [-8.51, 4.75, 41.87], [-5.25, 8.17, 41.87], [-2.98, 7.54, 40.61], [-5.26, 8.22, 39.35], [-8.52, 4.79, 38.09], [-2.99, 7.59, 38.09], [-5.26, 8.22, 36.83], [-2.98, 7.54, 35.57], [-8.5, 4.77, 34.36], [-5.2, 8.2, 34.32], [-2.8, 7.54, 33.1], [-4.93, 7.87, 31.74], [-7.28, 4.86, 28.93], [-2.62, 7.48, 30.5], [-5.09, 8.33, 28.64], [-6.88, 6.49, 50.56], [2.24, 3.68, 49.31], [0.62, 1.93, 49.42], [-6.89, 6.49, 48.13], [0.61, 1.99, 46.89], [2.22, 3.76, 45.65], [-6.9, 6.55, 45.65], [0.6, 2.0, 44.39], [-6.89, 6.5, 43.12], [2.23, 3.71, 41.87], [0.61, 1.95, 41.87], [-6.89, 6.5, 40.61], [0.6, 2.0, 39.35], [2.22, 3.76, 38.09], [-6.9, 6.55, 38.09], [0.6, 2.0, 36.83], [-6.89, 6.5, 35.57], [2.26, 3.65, 34.43], [0.6, 1.93, 34.36], [-6.79, 6.6, 33.15], [0.78, 1.66, 31.86], [2.1, 3.55, 30.2], [-6.75, 6.64, 30.69], [0.45, 1.46, 29.03], [-0.05, 4.42, 50.56], [-0.69, 6.79, 49.31], [-2.31, 5.04, 49.42], [-0.05, 4.42, 48.13], [-2.32, 5.1, 46.89], [-0.71, 6.87, 45.65], [-0.06, 4.48, 45.65], [-2.33, 5.11, 44.39], [-0.05, 4.43, 43.12], [-0.7, 6.82, 41.87], [-2.32, 5.06, 41.87], [-0.05, 4.43, 40.61], [-2.33, 5.11, 39.35], [-0.71, 6.87, 38.09], [-0.06, 4.48, 38.09], [-2.33, 5.11, 36.83], [-0.05, 4.43, 35.57], [-0.61, 6.83, 34.02], [-2.32, 5.05, 34.26], [-0.03, 4.22, 33.15], [-1.96, 5.43, 31.76], [0.12, 5.6, 29.61], [-0.82, 3.37, 30.8], [-2.27, 5.46, 28.39], [-3.95, 3.38, 50.56], [-4.6, 5.75, 49.31], [-6.22, 4.0, 49.42], [-3.96, 3.38, 48.13], [-6.23, 4.07, 46.89], [-4.61, 5.83, 45.65], [-3.97, 3.44, 45.65], [-6.23, 4.08, 44.39], [-3.96, 3.39, 43.12], [-4.6, 5.78, 41.87], [-6.22, 4.02, 41.87], [-3.96, 3.39, 40.61], [-6.23, 4.08, 39.35], [-4.61, 5.83, 38.09], [-3.97, 3.44, 38.09], [-6.23, 4.08, 36.83], [-3.96, 3.39, 35.57], [-4.59, 5.83, 34.45], [-6.24, 4.1, 34.39], [-4.25, 3.78, 32.96], [-6.66, 4.38, 31.69], [-4.76, 5.91, 29.44], [-0.49, 7.44, 31.15], [-5.36, 2.95, 28.59]], "relaxed_positions_A": [[-3.07, 9.31, 7.04], [-5.63, 5.04, 8.31], [-1.41, 7.6, 8.21], [-7.31, 4.05, 8.71], [-4.9, 6.63, 9.06], [-3.97, 8.24, 9.44], [-3.23, 5.75, 9.35], [-0.8, 6.47, 10.75], [-6.63, 3.9, 10.58], [-3.31, 7.28, 11.92], [-4.03, 9.89, 11.91], [-4.88, 6.33, 12.49], [-2.44, 8.93, 12.42], [-1.56, 5.37, 12.97], [-0.88, 7.96, 12.97], [-3.13, 8.79, 14.25], [-4.2, 6.19, 14.25], [-5.76, 4.43, 15.52], [-1.56, 7.02, 15.52], [-2.44, 8.64, 16.02], [-4.88, 6.05, 16.02], [-4.01, 7.67, 16.52], [-8.2, 5.08, 16.52], [-0.69, 5.9, 17.79], [-1.76, 8.5, 17.79], [-3.32, 6.73, 19.07], [-4.01, 9.32, 19.07], [-4.88, 5.76, 19.57], [-2.44, 8.35, 19.57], [-6.45, 4.79, 20.07], [-0.88, 7.38, 20.07], [-3.13, 8.21, 21.34], [-4.2, 5.62, 21.34], [-5.76, 3.85, 22.62], [-1.56, 6.44, 22.62], [-2.44, 8.07, 23.09], [-4.88, 5.47, 23.14], [-4.0, 7.09, 23.64], [-8.2, 4.5, 23.61], [-0.74, 5.43, 24.89], [-1.73, 7.94, 24.9], [-3.19, 5.88, 26.04], [-4.12, 8.57, 26.0], [-4.77, 5.02, 26.68], [-2.57, 7.66, 26.56], [-6.33, 4.17, 27.39], [-0.17, 6.3, 27.95], [-8.99, 4.89, 28.35], [1.81, 4.13, 7.04], [4.14, 5.04, 8.31], [-6.3, 7.6, 8.21], [2.45, 4.05, 8.71], [-0.01, 1.45, 9.06], [0.91, 3.06, 9.44], [-8.12, 5.75, 9.35], [-5.68, 6.47, 10.75], [3.14, 3.9, 10.58], [1.57, 2.1, 11.92], [0.86, 4.71, 11.91], [0.0, 1.15, 12.49], [2.44, 3.75, 12.42], [-6.45, 5.37, 12.97], [-5.76, 7.96, 12.97], [1.76, 3.6, 14.25], [0.69, 1.01, 14.25], [4.01, 4.43, 15.52], [-6.45, 7.02, 15.52], [2.44, 3.46, 16.02], [0.0, 0.87, 16.02], [0.88, 2.49, 16.52], [1.56, 5.08, 16.52], [-5.57, 5.9, 17.79], [-6.64, 8.5, 17.79], [-8.2, 6.73, 19.07], [0.88, 4.14, 19.07], [0.0, 0.58, 19.57], [2.44, 3.17, 19.57], [3.32, 4.79, 20.07], [-5.76, 7.38, 20.07], [1.76, 3.02, 21.34], [-9.08, 5.62, 21.34], [-5.76, 9.03, 22.62], [-6.45, 6.44, 22.62], [2.44, 2.88, 23.14], [0.0, 0.29, 23.11], [0.86, 1.92, 23.63], [1.54, 4.49, 23.67], [-5.58, 5.35, 24.95], [-6.62, 7.92, 24.97], [-8.07, 5.92, 25.92], [0.84, 3.43, 26.23], [-4.75, 10.29, 26.58], [-7.28, 7.58, 26.72], [3.49, 4.12, 27.34], [-5.36, 6.67, 27.44], [0.38, 3.71, 29.64], [-3.07, 4.13, 7.04], [-0.75, 5.04, 8.31], [-1.41, 2.42, 8.21], [-2.43, 4.05, 8.71], [-0.01, 6.63, 9.06], [-3.97, 3.06, 9.44], [1.65, 5.75, 9.35], [-0.8, 1.29, 10.75], [-1.75, 3.9, 10.58], [-3.31, 2.1, 11.92], [-4.03, 4.71, 11.91], [0.0, 6.33, 12.49], [-2.44, 3.75, 12.42], [3.32, 5.37, 12.97], [-0.88, 2.78, 12.97], [-3.13, 3.6, 14.25], [0.69, 6.19, 14.25], [-0.88, 4.43, 15.52], [-1.56, 1.84, 15.52], [-2.44, 3.46, 16.02], [0.0, 6.05, 16.02], [-4.01, 2.49, 16.52], [-3.32, 5.08, 16.52], [-0.69, 0.72, 17.79], [-1.76, 3.31, 17.79], [1.56, 6.73, 19.07], [-4.01, 4.14, 19.07], [0.0, 5.76, 19.57], [-2.44, 3.17, 19.57], [-1.56, 4.79, 20.07], [-0.88, 2.2, 20.07], [-3.13, 3.02, 21.34], [0.69, 5.62, 21.34], [-0.88, 3.85, 22.62], [-1.56, 1.26, 22.62], [-2.44, 2.88, 23.13], [0.0, 5.48, 23.08], [0.88, 7.08, 23.64], [-3.31, 4.5, 23.63], [4.16, 5.31, 24.89], [-1.75, 2.75, 24.96], [1.76, 5.89, 26.11], [-4.18, 3.34, 26.03], [0.11, 5.09, 26.51], [-2.49, 2.54, 26.71], [-1.42, 4.24, 27.23], [-0.71, 1.5, 27.28], [-3.96, 4.58, 28.43], [3.84, 5.46, 50.62], [-1.68, 2.65, 49.37], [1.58, 6.08, 49.48], [3.84, 5.46, 48.19], [1.57, 6.14, 46.95], [-1.7, 2.73, 45.71], [3.83, 5.52, 45.71], [1.56, 6.16, 44.45], [3.84, 5.47, 43.18], [-1.69, 2.68, 41.93], [1.58, 6.1, 41.93], [3.84, 5.47, 40.67], [1.56, 6.15, 39.4], [-1.7, 2.73, 38.15], [3.83, 5.52, 38.15], [1.56, 6.16, 36.89], [3.84, 5.47, 35.63], [-1.76, 2.63, 34.26], [1.59, 5.96, 34.46], [3.75, 5.44, 33.14], [1.39, 6.45, 32.15], [-3.22, 3.25, 29.79], [-1.53, 1.35, 30.72], [3.15, 5.59, 28.47], [-2.99, 7.53, 50.62], [-8.52, 4.72, 49.37], [-5.25, 8.15, 49.48], [-2.99, 7.53, 48.19], [-5.27, 8.22, 46.95], [-8.53, 4.8, 45.71], [-3.01, 7.59, 45.71], [-5.27, 8.23, 44.45], [-2.99, 7.54, 43.18], [-8.52, 4.75, 41.93], [-5.26, 8.17, 41.93], [-3.0, 7.54, 40.67], [-5.27, 8.23, 39.4], [-8.53, 4.8, 38.15], [-3.01, 7.59, 38.15], [-5.27, 8.23, 36.89], [-2.99, 7.54, 35.63], [-8.51, 4.77, 34.37], [-5.22, 8.19, 34.35], [-2.86, 7.56, 33.14], [-4.97, 7.93, 31.78], [-7.32, 4.8, 29.01], [-2.67, 7.53, 30.51], [-5.07, 8.39, 28.7], [-6.9, 6.5, 50.62], [2.23, 3.69, 49.37], [0.61, 1.93, 49.48], [-6.9, 6.49, 48.19], [0.59, 2.0, 46.95], [2.21, 3.76, 45.71], [-6.91, 6.56, 45.71], [0.59, 2.01, 44.45], [-6.9, 6.5, 43.18], [2.22, 3.71, 41.93], [0.6, 1.96, 41.93], [-6.9, 6.5, 40.67], [0.59, 2.01, 39.4], [2.21, 3.76, 38.15], [-6.91, 6.56, 38.15], [0.59, 2.01, 36.89], [-6.9, 6.5, 35.63], [2.24, 3.65, 34.48], [0.59, 1.92, 34.39], [-6.82, 6.64, 33.16], [0.72, 1.64, 31.87], [2.02, 3.63, 30.49], [-6.76, 6.69, 30.67], [0.52, 1.68, 29.02], [-0.06, 4.42, 50.62], [-0.7, 6.8, 49.37], [-2.32, 5.04, 49.48], [-0.06, 4.42, 48.19], [-2.34, 5.11, 46.95], [-0.72, 6.87, 45.71], [-0.08, 4.49, 45.71], [-2.34, 5.12, 44.45], [-0.06, 4.43, 43.18], [-0.71, 6.82, 41.93], [-2.33, 5.07, 41.93], [-0.07, 4.43, 40.67], [-2.34, 5.12, 39.4], [-0.72, 6.87, 38.15], [-0.08, 4.49, 38.15], [-2.34, 5.12, 36.89], [-0.06, 4.43, 35.63], [-0.63, 6.83, 34.11], [-2.33, 5.05, 34.26], [-0.05, 4.18, 33.18], [-1.93, 5.49, 31.74], [0.3, 5.62, 29.61], [-0.82, 3.46, 30.76], [-2.18, 5.4, 28.54], [-3.97, 3.39, 50.62], [-4.61, 5.76, 49.37], [-6.23, 4.0, 49.48], [-3.97, 3.38, 48.19], [-6.24, 4.07, 46.95], [-4.63, 5.84, 45.71], [-3.98, 3.45, 45.71], [-6.25, 4.08, 44.45], [-3.97, 3.4, 43.18], [-4.62, 5.79, 41.93], [-6.24, 4.03, 41.93], [-3.97, 3.4, 40.67], [-6.25, 4.08, 39.4], [-4.63, 5.84, 38.15], [-3.98, 3.45, 38.15], [-6.25, 4.08, 36.89], [-3.97, 3.4, 35.63], [-4.6, 5.83, 34.45], [-6.25, 4.09, 34.41], [-4.24, 3.77, 32.98], [-6.61, 4.41, 31.73], [-4.7, 5.91, 29.56], [-0.46, 7.49, 31.04], [-5.34, 2.95, 28.58]], "largest_force_eV_per_A": 0.064}, "notes_on_the_results": {"warnings": ["The slab of TeO₃ carries a field, by which its levels are put 0.25 eV lower at the interface than in its middle. The values are less sure for that.", "Alone, the slab of TeO₃ has states deep in its gap, as a face that isn't fully reconstructed does. Its bare levels, the dipole and the work may therefore be far from a real surface's, and so may the line-up where the crystals hardly bond.", "In r²SCAN's narrower gaps the two crystals' bands overlap, so charge that passes between them may make the offsets too small.", "The joined cell has rearranged, moving an atom of O in TeO₃ by 1.8 Å and an atom of Li in Li₃P by 2.0 Å, and another search could end elsewhere.", "The crystals have begun to react or mix, and the values include that. These atoms have lost at least half of their shortest bonds to their own crystal, and are bonded to the other: 1 O of TeO₃ (from Te to Li) and 1 O of TeO₃ (from Te to P)."]}, "run_times": ["structure search with the learned potential PET-MAD and D3 (264 atoms): 1,024 s on 16 vCPUs (AMD EPYC).", "r²SCAN+rVV10 potentials and edges of a bulk crystal in our DFT code, 2 runs (8 atoms): 4 to 7 s each on 16 vCPUs (AMD EPYC, Intel Xeon).", "HSE06 band edges of a bulk crystal in our DFT code, 2 runs (8 atoms): 5 to 11 s each on 16 vCPUs (AMD EPYC).", "r²SCAN+rVV10 relaxation of a slab in our DFT code, 3 runs (120 to 264 atoms): 61 to 537 s each on 16 vCPUs (AMD EPYC, Intel Xeon).", "r²SCAN+rVV10 single point of a slab in our DFT code, 3 runs (120 to 264 atoms): 76 to 249 s each on 16 vCPUs (AMD EPYC, Intel Xeon)."]}